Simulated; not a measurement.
{"film": "amorphous Ga–Zn oxide (Ga:Zn = 5:1)", "defect": "one H in an oxygen vacancy", "series": "Single H atoms in oxygen vacancies in amorphous Ga–Zn oxide (Ga:Zn = 5:1), from site to site", "method": "Plane-wave PAW DFT in our DFT code, at the one k-point (¼, ¼, ¼) and at the film's own fixed lattice. r²SCAN found the structures, with the middle of a smooth cutoff at 330 eV in the searches and then at 540 eV. HSE06, DD-PBE0 and HISS are single points at those structures, at 510 eV. DD-PBE0 has 1/ε∞ = 0.309 of exact exchange, by the film's calculated ε∞, and HISS is a double range-separated hybrid. An even number of electrons was relaxed without spin, and then tested for a lower magnetic state in r²SCAN, but in the hybrids only at saddles with a narrow gap. \"HSE06, relaxed\" is no single point, but has each structure converged again in HSE06. At each charge DFT relaxed starting structures about the site, and for a full shell that stayed there a learned potential proposed more. The lowest form at the site was taken, which needn't be the lowest in the cell. Where hops were searched, it then settled, step by step, into any lower minimum that it reaches with its electrons kept, either over less than 0.2 eV or, if that minimum is no hop away, by a way no higher than its lowest hop. Values are for the settled form unless they say otherwise. Only forms with the H on metal were searched, and a hydroxyl beside trapped electrons may lie lower. Further electrons count as the defect's if a metal within 4.2 Å of the H has a good share of them, so their trap may be a new bond beside it. Some starts at −1 moved metals or an O by 1 to 3 Å to make room for one, and how fast such a form arises is unknown. The learned potential followed up only the first round of those starts, and only where that gave a new or lower form. A hop moves an O or H by over 1.5 Å to another site, or changes what an H is bonded to. It keeps any trapped electrons at every minimum and saddle on its way, and in r²SCAN has a barrier back of at least 0.15 eV. Its barrier is r²SCAN's highest saddle over the start, with no zero-point energy or correction for images. Where it has several, those within 0.1 eV of that one were tested too, and some lower ones, as where its prefactor is large. Its rate adds the waiting time over any of them that lengthens the wait by a quarter or more in some method. An untested one may still be the slowest. A rate is along that one way, and counts no time in any minimum but the start. A hop's end may fall further. A single hop may be undone, so these aren't the activation energies of diffusion. Climbing-image nudged elastic bands (NEBs) ran towards the likeliest neighbouring minima. A saddle was sought at each hump, and any that converged was relaxed down both sides, until saddles, or NEBs with no hump, joined the two ends, or a few rounds had run. The lowest hops found are given, with each sort of end in turn. Rates are from harmonic transition-state theory with quantum modes and no thermal expansion, times Skodje and Truhlar's tunnelling factor for a parabolic barrier. A prefactor is one saddle's rate divided by exp(−barrier/kT), so it includes the zero-point energy, which the barrier leaves out. Every method's rate has r²SCAN's prefactor, in which any other mode within 15 cm⁻¹ of zero counts as 15. The modes are the whole cell's, at the lower cutoff. Structures and charges are r²SCAN's. In, Ga and Zn count as bonded to O within 2.65, 2.35 and 2.5 Å, and to H within 2.45, 2.2 and 2.25. A bond to O is broken or made if it passes that by 0.15 Å on both sides. Coordinates are in Å from the O, the vacant site, the H or the middle of two H.", "film's_making": "The film is modelled by 8 cubic, periodic and stoichiometric cells of 174 atoms, with no surface and no hydrogen of their own. A learned potential cooled each from a melt, at 10 K/ps from 1,900 to 700 K, at no pressure. r²SCAN relaxed the cells to zero pressure, though a cube keeps a shear stress of about 1 GPa, and aged them: it put a vacancy (neutral, and +2) or a proton at each O, or a hydride beside each metal atom, relaxed, undid that and relaxed again, and kept any form that was over 0.04 eV lower with no O–O or metal–metal bond. A wider search can still find lower ones. A sputtered or ALD film isn't made so, and its structure may differ.", "known_errors": "At 34 sites r²SCAN's search was repeated with twice the effort and another seed. Of their 50 lowest barriers, 37 stayed within 0.05 eV. The rest moved by a median of 24%, and three several-fold, mostly as the defect began in another form. At the full cutoff and with opposite finite differences, 12 hops' r²SCAN prefactors moved by 0.08 of a decade (root mean square; 20%), but the harmonic approximation itself wasn't tested. Converged again in cells eight times as large, in r²SCAN at the lower cutoff, 61 barriers moved by 0.10 eV (root mean square; 12% of their mean), and most where the defect rearranges the film widely. Nine more had saddles whose filled level lay over r²SCAN's conduction edge or within 0.3 eV of it, and at least four of those ionised. Even with their electrons kept at the defect, the nine fell by 25% on average (17% in HSE06 at those structures), and two by over 75%. At the same structures, 31 r²SCAN barriers differed in VASP by 0.05 eV (root mean square; 6%). Against the RPA at the same structures, 36 barriers of defects with H were on average 12% lower in r²SCAN, and 7 to 8% in HSE06 and DD-PBE0, while HISS's scattered by 12%. For 24 of bare vacancies, the root mean square difference was 5% in HSE06 and DD-PBE0, 10% in r²SCAN and 14% in HISS.", "lab_check": "We found no measured barrier or rate that is known to be this defect's, so these values are unchecked. Models of films' anneals and transistors' drift that were built on like calculations have missed their tests against measurements.", "cell": {"atoms": "Ga60 Zn12 O102", "side_Å": 12.83, "film's_density_g/cm³": 5.2}, "site": "cell 3, site 162 (Ga3), an O that was chosen at random, apart from its cell's others", "charges": [{"charge": "+1", "start": {"vacant_O_site_in_the_perfect_film": {"its_metals_(and_how_many_O_each_has)": "Ga at 1.87 Å (5 O), Ga at 1.93 Å (5 O), Ga at 1.95 Å (5 O)", "Bader_charge_e": -1.34, "electron's_potential_energy_over_the_mean_at_O_eV": 0.28}, "hydrogen_is": "H on metal", "hydrogen": [{"nearest_O_Å": 2.426, "its_metals": "Ga at 1.74 Å (4 O), Ga at 1.78 Å (4 O)", "Bader_charge_e": -0.49}]}, "search": "36 relaxations at neighbouring places, 24 NEBs and 32 saddles", "ionising": "It can give electrons to the conduction band, as it becomes a hydroxyl. In r²SCAN the lowest such way found has its top 2.56 eV over the start. That is only an upper bound, and has no rate, since the band lies well over its true edge at this k-point.", "hops": [{"hop": "from H on metal to a hydroxyl", "saddles_on_the_way": 2, "H_moves_Å": [2.51], "film's_change": {"furthest_move": "O by 0.93 Å", "move_over_0.5_Å": "1 O, 1 Zn and 1 Ga", "bonds_broken": "2 Ga–O and 1 Zn–O", "bonds_made": "1 Zn–O"}, "saddle": {"its_unstable_mode_moves_most": "H", "hydrogen": [{"nearest_O_Å": 1.319, "next_O_Å": 2.75, "between_those_O_Å": 3.07, "nearest_O's_metals": "Ga at 1.90 Å (4 O), Ga at 2.08 Å (5 O), Zn at 2.19 Å (5 O)", "its_metals": "Ga at 1.71 Å (3 O)", "Bader_charge_e": 0.13}], "atoms_within_3.5_Å_of_the_moving_H_xyz": "H 0.00 0.00 0.00; O 0.08 -0.96 0.90; Ga 0.10 1.47 -0.87; Ga -1.24 -1.81 -0.47; Ga 1.47 -0.40 2.06; O -0.10 -1.86 -2.02; O 1.54 2.45 -0.14; O -1.26 2.61 -0.04; O 2.61 -0.33 -1.32; O -2.77 -0.99 -1.23; Zn 1.41 -0.91 -2.77; Zn -1.22 -1.64 2.53; O -3.00 0.79 1.07; O -2.44 -1.96 1.08; O 2.22 1.25 2.16", "imaginary_wavenumber_cm⁻¹": 954}, "end": {"hydrogen_is": "a hydroxyl", "hydrogen": [{"nearest_O_Å": 0.987, "next_O_Å": 2.85, "between_those_O_Å": 2.81, "nearest_O's_metals": "Ga at 1.87 Å (5 O), Zn at 2.04 Å (4 O)", "Bader_charge_e": 0.5}], "trapped_electrons": {"of_the_highest_filled_level": "Ga with 3 O has 35% (and gains 1.10 e)"}}, "end_over_the_start_eV": {"r²SCAN": 0.64, "HSE06": 0.54, "DD-PBE0": 0.53, "HISS": 0.55, "HSE06, relaxed": 0.53}, "barrier_eV": {"r²SCAN": 1.12, "HSE06": 1.11, "DD-PBE0": 1.1, "HISS": 1.08, "HSE06, relaxed": 1.11}, "barrier's_range_across_methods": {"eV": 0.05, "percent_of_their_mean": 4}, "zero-point_change_eV": -0.03, "rates": {"100 °C": {"prefactor_THz": 37.0, "log10_of_the_rate_per_second": {"r²SCAN": -1.6, "HSE06": -1.4, "DD-PBE0": -1.3, "HISS": -1.0, "HSE06, relaxed": -1.5}, "range_in_decades": 0.6, "H's_rate_over_D's": 2.6}, "250 °C": {"prefactor_THz": 24.0, "log10_of_the_rate_per_second": {"r²SCAN": 2.5, "HSE06": 2.7, "DD-PBE0": 2.8, "HISS": 3.0, "HSE06, relaxed": 2.7}, "range_in_decades": 0.4, "H's_rate_over_D's": 1.9}, "400 °C": {"prefactor_THz": 20.0, "log10_of_the_rate_per_second": {"r²SCAN": 4.9, "HSE06": 5.0, "DD-PBE0": 5.1, "HISS": 5.2, "HSE06, relaxed": 5.0}, "range_in_decades": 0.3, "H's_rate_over_D's": 1.6}}}, {"hop": "H moves among the metals", "saddles_on_the_way": 2, "H_moves_Å": [4.0], "film's_change": {"furthest_move": "O by 0.37 Å", "bonds_made": "2 Ga–O"}, "saddle": {"its_unstable_mode_moves_most": "H", "hydrogen": [{"nearest_O_Å": 2.078, "its_metals": "Ga at 1.55 Å (4 O)", "Bader_charge_e": -0.36}], "atoms_within_3.5_Å_of_the_moving_H_xyz": "H 0.00 0.00 0.00; Ga -1.13 -0.95 -0.48; O 0.37 1.36 1.53; Ga 0.53 2.30 -0.04; O -0.10 -1.01 -2.25; O -2.24 -1.14 1.23; O 2.66 0.59 -1.05; O -2.74 -0.22 -1.13; Zn 1.58 -0.14 -2.57; O -1.27 -2.83 -0.66; Ga 1.85 0.89 2.50; Zn -1.42 -0.95 2.95; O -2.76 1.59 1.23; Ga 3.42 -0.72 0.01", "imaginary_wavenumber_cm⁻¹": 297}, "end": {"hydrogen_is": "H on metal", "hydrogen": [{"nearest_O_Å": 2.391, "its_metals": "Ga at 1.72 Å (5 O), Ga at 1.85 Å (4 O)", "Bader_charge_e": -0.49}]}, "end_over_the_start_eV": {"r²SCAN": 0.43, "HSE06": 0.44, "DD-PBE0": 0.44, "HISS": 0.48, "HSE06, relaxed": 0.44}, "barrier_eV": {"r²SCAN": 1.29, "HSE06": 1.27, "DD-PBE0": 1.24, "HISS": 1.21, "HSE06, relaxed": 1.28}, "barrier's_range_across_methods": {"eV": 0.08, "percent_of_their_mean": 6}, "zero-point_change_eV": -0.01, "rates": {"100 °C": {"prefactor_THz": 9.5, "log10_of_the_rate_per_second": {"r²SCAN": -4.4, "HSE06": -4.2, "DD-PBE0": -3.8, "HISS": -3.4, "HSE06, relaxed": -4.3}, "range_in_decades": 1.1, "H's_rate_over_D's": 1.3}, "250 °C": {"prefactor_THz": 11.0, "log10_of_the_rate_per_second": {"r²SCAN": 0.6, "HSE06": 0.7, "DD-PBE0": 1.0, "HISS": 1.4, "HSE06, relaxed": 0.7}, "range_in_decades": 0.8, "H's_rate_over_D's": 1.2}, "400 °C": {"prefactor_THz": 12.0, "log10_of_the_rate_per_second": {"r²SCAN": 3.4, "HSE06": 3.5, "DD-PBE0": 3.8, "HISS": 4.0, "HSE06, relaxed": 3.5}, "range_in_decades": 0.6, "H's_rate_over_D's": 1.2}}}, {"hop": "from H on metal to a hydroxyl", "saddles_on_the_way": 2, "H_moves_Å": [2.36], "film's_change": {"furthest_move": "Zn by 1.12 Å", "move_over_0.5_Å": "1 Zn, 2 O and 3 Ga", "bonds_broken": "3 Ga–O and 2 Zn–O", "bonds_made": "2 Ga–O and 1 Zn–O"}, "saddle": {"its_unstable_mode_moves_most": "H", "hydrogen": [{"nearest_O_Å": 1.442, "next_O_Å": 2.53, "between_those_O_Å": 2.76, "nearest_O's_metals": "Ga at 1.81 Å (4 O), Ga at 1.91 Å (6 O)", "its_metals": "Ga at 1.65 Å (3 O)", "Bader_charge_e": 0.0}], "atoms_within_3.5_Å_of_the_moving_H_xyz": "H 0.00 0.00 0.00; O 0.31 1.25 -0.66; Ga 0.22 -0.40 1.58; Ga 0.15 0.56 -2.32; O 1.63 0.86 1.73; O -1.12 1.01 2.20; Ga 1.73 2.10 0.29; O -1.62 -0.16 -2.28; Zn 1.43 -2.29 -0.96; O 1.32 -0.92 -2.37; O -3.09 0.16 -0.21; Ga -2.59 -1.40 -1.07; O 2.64 -1.78 0.53; Ga -2.79 0.61 1.54; O -0.09 -3.35 -0.31; O 0.30 -1.60 3.00", "imaginary_wavenumber_cm⁻¹": 1110}, "end": {"hydrogen_is": "a hydroxyl", "hydrogen": [{"nearest_O_Å": 0.976, "next_O_Å": 1.84, "between_those_O_Å": 2.76, "nearest_O's_metals": "Ga at 1.86 Å (4 O), Ga at 1.97 Å (6 O)", "Bader_charge_e": 0.61}], "trapped_electrons": {"of_the_highest_filled_level": "Ga with 3 O has 34% (and gains 0.99 e), Ga with 4 O has 9% (and gains 0.22 e)", "closest_of_those_metals": "Ga–Ga at 2.90 Å, against 3.39 in the perfect film"}}, "end_over_the_start_eV": {"r²SCAN": 0.56, "HSE06": 0.48, "DD-PBE0": 0.5, "HISS": 0.56, "HSE06, relaxed": 0.48}, "barrier_eV": {"r²SCAN": 1.38, "HSE06": 1.4, "DD-PBE0": 1.42, "HISS": 1.44, "HSE06, relaxed": 1.41}, "barrier's_range_across_methods": {"eV": 0.06, "percent_of_their_mean": 4}, "zero-point_change_eV": -0.03, "rates": {"100 °C": {"prefactor_THz": 18.0, "log10_of_the_rate_per_second": {"r²SCAN": -5.4, "HSE06": -5.7, "DD-PBE0": -5.9, "HISS": -6.2, "HSE06, relaxed": -5.7}, "range_in_decades": 0.8, "H's_rate_over_D's": 2.7}, "250 °C": {"prefactor_THz": 10.0, "log10_of_the_rate_per_second": {"r²SCAN": -0.3, "HSE06": -0.5, "DD-PBE0": -0.7, "HISS": -0.9, "HSE06, relaxed": -0.5}, "range_in_decades": 0.6, "H's_rate_over_D's": 1.9}, "400 °C": {"prefactor_THz": 8.2, "log10_of_the_rate_per_second": {"r²SCAN": 2.6, "HSE06": 2.4, "DD-PBE0": 2.3, "HISS": 2.1, "HSE06, relaxed": 2.4}, "range_in_decades": 0.5, "H's_rate_over_D's": 1.6}}}]}], "note_on_the_runs": "A run of rough relaxations has up to four, with the time of all and the steps of the longest.", "run_times": ["rough r²SCAN relaxations of a search, in our DFT code, 9 runs (174 atoms): 649 to 985 s each on 4 vCPUs (AMD EPYC, Intel Xeon).", "rough r²SCAN bands, with their saddles and descents, in our DFT code, 16 runs (174 atoms): 986 to 4,351 s each on 4 vCPUs (AMD EPYC, Intel Xeon).", "rough r²SCAN bands, with their saddles and descents, in our DFT code, 8 runs (174 atoms): 293 to 2,885 s each on 8 vCPUs (AMD EPYC, AMD EPYC 9755, Intel Xeon).", "r²SCAN saddle search and single point, in our DFT code, 4 runs (174 atoms): 14 to 17 s each on one H100.", "single points in HSE06, DD-PBE0, HISS, with the search for lower states, in our DFT code, 6 runs (174 atoms): 792 to 1,947 s each on 16 vCPUs (AMD EPYC, AMD EPYC 9755).", "HSE06 saddle search and single point, in our DFT code, 3 runs (174 atoms): 1,205 to 1,603 s each on 16 vCPUs (AMD EPYC 9755).", "r²SCAN relaxation and single point, in our DFT code, 3 runs (174 atoms): 12 to 13 s each on one H100.", "HSE06 relaxation and single point, in our DFT code, 3 runs (174 atoms): 919 to 1,141 s each on 16 vCPUs (AMD EPYC 9755).", "the whole cell's rough r²SCAN force constants, by finite differences, in our DFT code, 4 runs (174 atoms): 166 to 210 s each on one H100."]}